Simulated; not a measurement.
{"series": "Guests on sites of Si at the stacking fault on (1 1 0), with a shift of 1/4[1 -1 1] in C11b MoSi2", "what_changes": "the guest", "about": "These values are gathered from the members' own records, and the series may have further members that aren't given here. A pair of members is compared in the methods that have both. The methods disagree on it if two put it in opposite orders, each by more than any stated margin, and it's otherwise too close to tell if one is within that margin. Signs are counted likewise. A percentage is null where the mean size is within the margin. Agreement between methods doesn't show that they're right.", "quantities": [{"quantity": "the segregation energy on the site nearest the fault's middle, in eV", "methods_and_checks": ["Each energy is against a site far from the fault, and is negative where the fault binds the guest. r²SCAN relaxed a member in the DFT code, with plane waves and PAW, and any other functional is a single point on that structure, scaled to its own volume but for HSE06 and TASK. These segregation energies haven't been checked against measurements."], "members": [{"member": "a vacancy of Si", "r2SCAN": -0.67, "PBEsol": -0.625, "RPBE": -0.608}, {"member": "B on a site of Si", "r2SCAN": -0.231, "PBEsol": -0.217, "RPBE": -0.22}, {"member": "N on a site of Si", "note": "The guest lies 1.01 Å off its site at the reference, and not every direction was tried at each site. ", "r2SCAN": -0.004, "PBEsol": -0.002, "RPBE": 0.02}, {"member": "O on a site of Si", "note": "The two farthest sites differ by 0.172 eV, or 28% of the largest energy near the fault, so the reference is that uncertain. The guest lies 0.86 Å off its site at the reference, and not every direction was tried at each site. ", "r2SCAN": -0.619, "PBEsol": -0.521, "RPBE": -0.536}, {"member": "F on a site of Si", "note": "The guest lies 0.48 Å off its site at the reference, and not every direction was tried at each site. ", "r2SCAN": 0.065, "PBEsol": 0.047, "RPBE": 0.065}, {"member": "Al on a site of Si", "r2SCAN": -0.121, "PBEsol": -0.12, "RPBE": -0.113}, {"member": "P on a site of Si", "r2SCAN": 0.197, "PBEsol": 0.182, "RPBE": 0.179}, {"member": "S on a site of Si", "r2SCAN": 0.436, "PBEsol": 0.422, "RPBE": 0.414}, {"member": "Ga on a site of Si", "r2SCAN": -0.099, "PBEsol": -0.101, "RPBE": -0.089}, {"member": "Ge on a site of Si", "r2SCAN": 0.058, "PBEsol": 0.051, "RPBE": 0.055}, {"member": "As on a site of Si", "r2SCAN": 0.256, "PBEsol": 0.239, "RPBE": 0.237}, {"member": "Se on a site of Si", "r2SCAN": 0.496, "PBEsol": 0.483, "RPBE": 0.477}, {"member": "In on a site of Si", "r2SCAN": 0.004, "PBEsol": -0.009, "RPBE": 0.004}, {"member": "Sn on a site of Si", "r2SCAN": 0.158, "PBEsol": 0.14, "RPBE": 0.146}, {"member": "Sb on a site of Si", "r2SCAN": 0.345, "PBEsol": 0.318, "RPBE": 0.315}], "agreement": {"margin": 0.01, "all methods": {"on_each_member's_sign": {"agree": 13, "disagree": 0, "too_close_to_tell": 2}, "on_each_pair's_order": {"agree": 103, "disagree": 0, "too_close_to_tell": 2}}, "PBEsol against r2SCAN": {"on_each_member's_sign": {"agree": 13, "disagree": 0, "too_close_to_tell": 2}, "on_each_pair's_order": {"agree": 103, "disagree": 0, "too_close_to_tell": 2}, "mean_difference": 0.00107, "mean_absolute_difference_as_percent_of_the_mean_size": 8.1, "mean_absolute_difference_in_changes_between_members_as_percent_of_their_mean_size": 7.8}, "RPBE against r2SCAN": {"on_each_member's_sign": {"agree": 13, "disagree": 0, "too_close_to_tell": 2}, "on_each_pair's_order": {"agree": 103, "disagree": 0, "too_close_to_tell": 2}, "mean_difference": 0.005, "mean_absolute_difference_as_percent_of_the_mean_size": 8.5, "mean_absolute_difference_in_changes_between_members_as_percent_of_their_mean_size": 8.7}}}, {"quantity": "the segregation energy on the next site, 3.4 Å from the fault's middle, in eV", "methods_and_checks": ["Each energy is against a site far from the fault, and is negative where the fault binds the guest. r²SCAN relaxed a member in the DFT code, with plane waves and PAW, and any other functional is a single point on that structure, scaled to its own volume but for HSE06 and TASK. These segregation energies haven't been checked against measurements."], "members": [{"member": "a vacancy of Si", "r2SCAN": -0.231, "PBEsol": -0.212, "RPBE": -0.206}, {"member": "B on a site of Si", "r2SCAN": -0.078, "PBEsol": -0.081, "RPBE": -0.078}, {"member": "N on a site of Si", "note": "The guest lies 1.01 Å off its site at the reference, and not every direction was tried at each site. ", "r2SCAN": -0.293, "PBEsol": -0.273, "RPBE": -0.27}, {"member": "O on a site of Si", "note": "The two farthest sites differ by 0.172 eV, or 28% of the largest energy near the fault, so the reference is that uncertain. The guest lies 0.86 Å off its site at the reference, and not every direction was tried at each site. ", "r2SCAN": -0.389, "PBEsol": -0.291, "RPBE": -0.313}, {"member": "F on a site of Si", "note": "The guest lies 0.48 Å off its site at the reference, and not every direction was tried at each site. ", "r2SCAN": 0.048, "PBEsol": 0.042, "RPBE": 0.043}, {"member": "Al on a site of Si", "r2SCAN": -0.03, "PBEsol": -0.033, "RPBE": -0.03}, {"member": "P on a site of Si", "r2SCAN": 0.056, "PBEsol": 0.052, "RPBE": 0.046}, {"member": "S on a site of Si", "r2SCAN": 0.065, "PBEsol": 0.059, "RPBE": 0.045}, {"member": "Ga on a site of Si", "r2SCAN": -0.017, "PBEsol": -0.022, "RPBE": -0.016}, {"member": "Ge on a site of Si", "r2SCAN": 0.026, "PBEsol": 0.023, "RPBE": 0.024}, {"member": "As on a site of Si", "r2SCAN": 0.082, "PBEsol": 0.075, "RPBE": 0.069}, {"member": "Se on a site of Si", "r2SCAN": 0.106, "PBEsol": 0.098, "RPBE": 0.084}, {"member": "In on a site of Si", "r2SCAN": 0.026, "PBEsol": 0.015, "RPBE": 0.02}, {"member": "Sn on a site of Si", "r2SCAN": 0.067, "PBEsol": 0.059, "RPBE": 0.06}, {"member": "Sb on a site of Si", "r2SCAN": 0.127, "PBEsol": 0.118, "RPBE": 0.112}], "agreement": {"margin": 0.01, "all methods": {"on_each_member's_sign": {"agree": 15, "disagree": 0}, "on_each_pair's_order": {"agree": 98, "disagree": 0, "too_close_to_tell": 7}}, "PBEsol against r2SCAN": {"on_each_member's_sign": {"agree": 15, "disagree": 0}, "on_each_pair's_order": {"agree": 100, "disagree": 0, "too_close_to_tell": 5}, "mean_difference": 0.00427, "mean_absolute_difference_as_percent_of_the_mean_size": 12.8, "mean_absolute_difference_in_changes_between_members_as_percent_of_their_mean_size": 12.9}, "RPBE against r2SCAN": {"on_each_member's_sign": {"agree": 15, "disagree": 0}, "on_each_pair's_order": {"agree": 99, "disagree": 0, "too_close_to_tell": 6}, "mean_difference": 0.00167, "mean_absolute_difference_as_percent_of_the_mean_size": 13.7, "mean_absolute_difference_in_changes_between_members_as_percent_of_their_mean_size": 14.5}}}]}